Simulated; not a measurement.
{"material": "Fm-3m CeO₂(111) on P4/nmm BaHI(001)", "family": "junctions of semiconductors and insulators", "design": {"substrate": "BaHI", "film": "CeO2", "fit": 1}, "method": "One abrupt interface between two stoichiometric slabs in vacuum, at 0 K, with the film strained to the substrate. Indices are on the axes of each space group's standard setting. Each crystal was relaxed beforehand in r²SCAN+rVV10 in VASP. The learned potential PET-MAD ranked its faces and endings, and with D3 chose the arrangement, and but for magnetic metals and some other magnets set the film's thinning and inner displacements and each slab's far face, which DFT holds as they are. r²SCAN+rVV10 in our DFT code (PAW, 480 eV, dipole correction) relaxed up to 6 Å on each side of the interface, and the same atoms of each slab alone, for up to three pairs of endings. The values are those of the pair with the highest work of separation less the cost of its two cuts, which is the potential's less what the bare slabs gain in DFT. Band edges are those of the unstrained bulk crystals in HSE06, plus any spin–orbit shift from r²SCAN in VASP, lined up by the atoms' potentials in each slab's middle, and followed to the interface along any field there.", "check_against_measurements": {"summary": "The valence offsets were compared with published measurements on 103 pairs, whatever face was measured, and the conduction offsets on 40, many of them derived from measured gaps. They were 0.91 and 0.93 eV off (root mean square). Half of the valence offsets were within 0.38 eV, but 19 missed by over 1 eV, and the worst by 3.9 eV. Sorted afterwards, those with a face that is said to be made neutral by a partly filled plane, or with a warning of a field, did no better than predicting no change, and those with a gap of over 6 eV were about 1.2 eV off. The work and the dipole are unchecked. About a fifth of the library was added after this comparison: most of its magnets, ordered alloys and semimetals, every crystal of over 24 atoms, and those with Pr, Nd or a noble gas.", "properties": {"valence offset": {"bar": "missed, with a mean error in a change of 0.92 eV, against a bar of 0.35 and 1.76 for predicting no change", "least_change_taken_as_resolved": "0.95 eV"}, "conduction offset": {"bar": "missed, with a mean error in a change of 0.70 eV, against a bar of 0.35 and 1.42 for predicting no change", "least_change_taken_as_resolved": "0.95 eV"}}}, "warnings": ["Nothing tests how far the two crystals would react in time, or whether this interface could be grown. Other faces, endings or oxygen contents can give very different values."], "caution": "Some of these results are doubtful; see the notes after them.", "substrate": {"formula": "BaHI", "space_group": "P4/nmm", "lattice_lengths_A": [4.715, 4.715, 7.7], "face": "(001)", "cells_in_the_ending": 1, "outer_planes_before_relaxing": "I, Ba at 1.3 Å, H₂ at 2.6 Å", "on_the_relaxed_bare_face": "each element's outermost atom lies at a depth of 0.0 Å for I, 1.4 Å for Ba and 2.7 Å for H", "hse06_gap_eV": 3.49, "r2scan_rvv10_gap_without_spin_orbit_coupling_eV": 3.06, "spin_orbit_coupling_included": true, "bare_ionisation_energy_eV": 6.22, "bare_electron_affinity_eV": 2.72}, "film": {"formula": "CeO2", "space_group": "Fm-3m", "lattice_lengths_A": [5.422, 5.422, 5.422], "face": "(111)", "cells_in_the_ending": 1, "outer_planes_before_relaxing": "O, Ce at 0.8 Å, O at 1.6 Å", "on_the_relaxed_bare_face": "each element's outermost atom lies at a depth of 0.0 Å for O and 0.7 Å for Ce", "note": "The lattice lengths are the unstrained crystal's, and the bare levels the strained film's.", "hse06_gap_eV": 3.48, "r2scan_rvv10_gap_without_spin_orbit_coupling_eV": 2.23, "spin_orbit_coupling_included": true, "bare_ionisation_energy_eV": 7.05, "bare_electron_affinity_eV": 3.57}, "fit": "5 cells of CeO₂(111) on 3 of BaHI(001), with [1-21] along [110], in 66.7 Å² and 144 atoms; the film is strained by +4.3% and +0.4% in the plane and −2.3% along its normal", "values": {"valence_offset_eV": -1.37, "conduction_offset_eV": -1.39, "work_of_separation_J_per_m2": 0.31, "shortest_distance_across_A": 2.58, "interface_dipole_eV": -0.54, "alignment": "staggered (type II), with the lower conduction edge in CeO₂ and the higher valence edge in BaHI"}, "standard_errors": {}, "definitions": {"valence_offset_eV": "The film's valence edge less the substrate's.", "conduction_offset_eV": "The film's conduction edge less the substrate's.", "work_of_separation_J_per_m2": "The energy to part the interface into two relaxed slabs, with the film still strained.", "shortest_distance_across_A": "The shortest distance between an atom of the substrate and one of the film.", "interface_dipole_eV": "How far joining raises the film's levels against the substrate's, from where a common vacuum level puts them."}, "search": ["the learned potential PET-MAD, with D3's dispersion, relaxed 32 placings, and has a work of separation of 0.45 J/m² for this one", "BaHI ends, before relaxing and in one cell of its face, in I, Ba at 1.3 Å, H₂ at 2.6 Å", "CeO₂ ends, before relaxing and in one cell of its face, in O, Ce at 0.8 Å, O at 1.6 Å"], "other_endings": [], "bonding": "shortest distance across 2.58 Å (O–Ba, the film's atom first); contacts within 1.17 times their covalent radii and 0.7 Å of both atoms' shortest: O–Ba 1.5 per nm² at 2.58 Å, Ce–I 7.5 per nm² at 3.43–3.87 Å", "structure": {"cell_A": [[4.715, 4.715, 0.0], [-9.429, 4.715, 0.0], [0.0, 0.0, 53.76]], "symbols": "I Ba H H Ba I I Ba H H Ba I I Ba H H Ba I I Ba H H Ba I I Ba H H Ba I I Ba H H Ba I I Ba H H Ba I I Ba H H Ba I I Ba H H Ba I O Ce O O Ce O O Ce O O Ce O O Ce O O Ce O O Ce O O Ce O O Ce O O Ce O O Ce O O Ce O O Ce O O Ce O O Ce O O Ce O O Ce O O Ce O O Ce O O Ce O O Ce O O Ce O O Ce O O Ce O O Ce O O Ce O O Ce O O Ce O O Ce O O Ce O", "substrate_atoms": 54, "positions_from_the_learned_potential_A": [[-2.36, 4.71, 6.96], [-4.71, 7.07, 8.37], [-4.71, 4.71, 9.67], [-2.36, 7.07, 9.67], [-2.36, 4.72, 10.99], [-4.71, 7.07, 12.26], [-2.36, 4.71, 14.71], [-4.71, 7.07, 16.0], [-4.71, 4.71, 17.33], [-2.36, 7.07, 17.33], [-2.36, 4.71, 18.67], [-4.71, 7.07, 19.96], [-2.36, 4.71, 22.41], [-4.73, 7.09, 23.76], [-4.71, 4.72, 24.98], [-2.36, 7.07, 24.98], [-2.35, 4.71, 26.35], [-4.65, 7.03, 27.48], [-7.07, 4.71, 6.96], [-0.0, 2.36, 8.37], [-4.71, 9.43, 9.67], [2.35, 2.35, 9.67], [-7.08, 4.72, 10.99], [-0.0, 2.36, 12.26], [-7.07, 4.71, 14.71], [-0.0, 2.36, 16.0], [0.0, 0.0, 17.33], [2.36, 2.36, 17.33], [-7.07, 4.71, 18.67], [-0.0, 2.36, 19.96], [-7.07, 4.71, 22.41], [-0.01, 2.35, 23.77], [-9.4, 4.72, 25.04], [-7.09, 7.04, 25.05], [-7.08, 4.72, 26.34], [-0.03, 2.32, 27.71], [2.36, 4.71, 6.96], [-4.71, 2.36, 8.37], [0.0, 4.71, 9.67], [-2.36, 2.35, 9.67], [2.35, 4.72, 10.99], [-4.71, 2.36, 12.26], [2.36, 4.71, 14.71], [-4.71, 2.36, 16.0], [-0.0, 4.71, 17.33], [-2.36, 2.36, 17.33], [2.36, 4.71, 18.67], [-4.71, 2.36, 19.96], [2.36, 4.71, 22.41], [0.02, 7.06, 23.75], [-0.03, 4.7, 25.05], [-2.35, 2.38, 25.04], [2.33, 4.69, 26.59], [-4.75, 2.42, 27.48], [-5.01, 2.98, 46.8], [-5.56, 5.26, 46.1], [-3.4, 4.6, 45.32], [-5.57, 5.26, 43.84], [-3.36, 4.63, 43.08], [-4.93, 3.06, 42.33], [-3.34, 4.66, 40.79], [-4.91, 3.09, 40.03], [-5.54, 5.28, 39.27], [-4.91, 3.09, 37.73], [-5.54, 5.29, 36.97], [-3.34, 4.66, 36.21], [-5.51, 5.28, 34.67], [-3.34, 4.68, 33.97], [-4.85, 3.04, 33.15], [-3.39, 4.75, 31.73], [-4.88, 3.08, 30.91], [-5.53, 5.19, 30.17], [-7.84, 5.81, 46.8], [1.04, 3.37, 46.1], [-6.22, 7.43, 45.32], [1.04, 3.37, 43.84], [-6.19, 7.46, 43.08], [-7.76, 5.89, 42.33], [-6.16, 7.49, 40.79], [-7.74, 5.91, 40.03], [1.06, 3.4, 39.27], [-7.74, 5.92, 37.73], [1.06, 3.4, 36.97], [-6.17, 7.48, 36.21], [1.1, 3.44, 34.61], [-6.15, 7.55, 33.89], [-7.69, 5.88, 33.16], [-6.2, 7.52, 31.55], [-7.57, 5.75, 30.94], [2.15, 4.49, 29.06], [-4.07, 6.75, 46.8], [-4.62, 9.03, 46.1], [-7.17, 3.65, 45.32], [-4.62, 9.03, 43.84], [-7.13, 3.69, 43.08], [-3.99, 6.84, 42.33], [-7.11, 3.72, 40.79], [-3.97, 6.86, 40.03], [-4.6, 9.06, 39.27], [-3.96, 6.86, 37.73], [-4.6, 9.06, 36.97], [-7.11, 3.71, 36.21], [-4.58, 9.08, 34.68], [-7.09, 3.71, 33.97], [-4.01, 6.91, 33.15], [-7.02, 3.66, 31.73], [-3.97, 6.89, 30.91], [-4.34, 9.08, 30.22], [-1.24, 3.93, 46.8], [-1.79, 6.2, 46.1], [0.38, 5.54, 45.32], [-1.79, 6.2, 43.84], [0.41, 5.57, 43.08], [-1.16, 4.01, 42.33], [0.44, 5.6, 40.79], [-1.14, 4.03, 40.03], [-1.77, 6.23, 39.27], [-1.14, 4.03, 37.73], [-1.77, 6.23, 36.97], [0.43, 5.6, 36.21], [-1.77, 6.25, 34.67], [0.49, 5.62, 33.9], [-1.17, 4.08, 33.16], [0.47, 5.56, 31.55], [-1.3, 4.2, 30.94], [-1.86, 6.24, 30.16], [2.53, 4.87, 46.8], [-2.73, 2.43, 46.1], [-0.57, 1.77, 45.32], [-2.74, 2.43, 43.84], [-0.53, 1.8, 43.08], [2.61, 4.95, 42.33], [-0.51, 1.83, 40.79], [2.63, 4.97, 40.03], [-2.71, 2.46, 39.27], [2.64, 4.97, 37.73], [-2.71, 2.46, 36.97], [-0.51, 1.83, 36.21], [-2.69, 2.47, 34.68], [-0.47, 1.87, 33.89], [2.75, 5.09, 33.11], [-0.26, 2.08, 31.5], [2.84, 5.18, 30.74], [-2.69, 2.72, 30.22]], "relaxed_positions_A": [[-2.36, 4.71, 6.96], [-4.71, 7.07, 8.37], [-4.71, 4.71, 9.67], [-2.36, 7.07, 9.67], [-2.36, 4.72, 10.99], [-4.71, 7.07, 12.26], [-2.36, 4.71, 14.71], [-4.71, 7.07, 16.0], [-4.71, 4.71, 17.33], [-2.36, 7.07, 17.33], [-2.36, 4.71, 18.67], [-4.71, 7.07, 19.96], [-2.36, 4.71, 22.41], [-4.73, 7.1, 23.69], [-4.71, 4.73, 24.96], [-2.35, 7.08, 24.96], [-2.35, 4.71, 26.26], [-4.61, 7.03, 27.54], [-7.07, 4.71, 6.96], [-0.0, 2.36, 8.37], [-4.71, 9.43, 9.67], [2.35, 2.35, 9.67], [-7.08, 4.72, 10.99], [0.0, 2.36, 12.26], [-7.07, 4.71, 14.71], [0.0, 2.36, 16.0], [0.0, 0.0, 17.33], [2.36, 2.36, 17.33], [-7.07, 4.71, 18.67], [0.0, 2.36, 19.96], [-7.07, 4.71, 22.41], [-0.01, 2.35, 23.69], [-9.43, 4.74, 25.05], [-7.1, 7.07, 25.06], [-7.07, 4.72, 26.26], [-0.07, 2.28, 27.87], [2.36, 4.71, 6.96], [-4.71, 2.36, 8.37], [0.0, 4.71, 9.67], [-2.36, 2.35, 9.67], [2.35, 4.72, 10.99], [-4.71, 2.36, 12.26], [2.36, 4.71, 14.71], [-4.71, 2.36, 16.0], [0.0, 4.71, 17.33], [-2.36, 2.36, 17.33], [2.36, 4.71, 18.67], [-4.71, 2.36, 19.96], [2.36, 4.71, 22.41], [0.03, 7.05, 23.69], [-0.0, 4.68, 25.06], [-2.33, 2.35, 25.05], [2.31, 4.67, 26.57], [-4.75, 2.46, 27.54], [-5.01, 2.99, 46.82], [-5.56, 5.27, 46.12], [-3.39, 4.6, 45.34], [-5.56, 5.26, 43.87], [-3.36, 4.64, 43.1], [-4.93, 3.07, 42.35], [-3.33, 4.67, 40.81], [-4.91, 3.09, 40.05], [-5.54, 5.29, 39.29], [-4.9, 3.09, 37.75], [-5.54, 5.29, 36.99], [-3.34, 4.66, 36.23], [-5.51, 5.29, 34.7], [-3.34, 4.68, 33.98], [-4.85, 3.04, 33.17], [-3.37, 4.76, 31.74], [-4.89, 3.1, 30.9], [-5.51, 5.21, 30.2], [-7.84, 5.82, 46.82], [1.04, 3.38, 46.12], [-6.22, 7.43, 45.34], [1.04, 3.38, 43.87], [-6.19, 7.47, 43.1], [-7.76, 5.9, 42.35], [-6.16, 7.5, 40.81], [-7.74, 5.92, 40.05], [1.06, 3.41, 39.29], [-7.73, 5.92, 37.75], [1.06, 3.41, 36.99], [-6.17, 7.49, 36.23], [1.1, 3.45, 34.65], [-6.15, 7.54, 33.91], [-7.69, 5.89, 33.2], [-6.23, 7.51, 31.59], [-7.59, 5.79, 30.96], [2.09, 4.43, 29.12], [-4.06, 6.76, 46.82], [-4.61, 9.04, 46.12], [-7.16, 3.66, 45.34], [-4.62, 9.04, 43.87], [-7.13, 3.7, 43.1], [-3.99, 6.84, 42.35], [-7.1, 3.72, 40.81], [-3.96, 6.86, 40.05], [-4.6, 9.06, 39.29], [-3.96, 6.87, 37.75], [-4.59, 9.06, 36.99], [-7.11, 3.72, 36.23], [-4.58, 9.08, 34.71], [-7.09, 3.71, 33.98], [-4.02, 6.92, 33.17], [-7.01, 3.69, 31.74], [-3.96, 6.88, 30.9], [-4.37, 9.08, 30.3], [-1.23, 3.93, 46.82], [-1.79, 6.21, 46.12], [0.38, 5.55, 45.34], [-1.79, 6.21, 43.87], [0.41, 5.58, 43.1], [-1.16, 4.01, 42.35], [0.44, 5.61, 40.81], [-1.14, 4.04, 40.05], [-1.77, 6.23, 39.29], [-1.13, 4.04, 37.75], [-1.76, 6.24, 36.99], [0.43, 5.61, 36.23], [-1.77, 6.26, 34.7], [0.49, 5.63, 33.91], [-1.17, 4.08, 33.2], [0.45, 5.54, 31.59], [-1.27, 4.18, 30.96], [-1.85, 6.26, 30.2], [2.54, 4.88, 46.82], [-2.73, 2.44, 46.12], [-0.56, 1.78, 45.34], [-2.73, 2.43, 43.87], [-0.53, 1.81, 43.1], [2.62, 4.96, 42.35], [-0.5, 1.84, 40.81], [2.64, 4.98, 40.05], [-2.71, 2.46, 39.29], [2.64, 4.98, 37.75], [-2.71, 2.46, 36.99], [-0.51, 1.83, 36.23], [-2.69, 2.47, 34.71], [-0.47, 1.88, 33.91], [2.75, 5.09, 33.13], [-0.24, 2.1, 31.53], [2.82, 5.17, 30.75], [-2.7, 2.69, 30.3]], "largest_force_eV_per_A": 0.018}, "notes_on_the_results": {"warnings": ["The joined cell has rearranged, moving an atom of O in CeO₂ by 1.8 Å, and another search could end elsewhere.", "The crystals have begun to react or mix, and the values include that. These atoms have lost at least half of their shortest bonds to their own crystal, and are bonded to the other: 1 O of CeO₂ (from Ce to Ba)."]}, "run_times": ["structure search with the learned potential PET-MAD and D3 (144 atoms): 398 s on 16 vCPUs (AMD EPYC).", "r²SCAN+rVV10 potentials and edges of a bulk crystal in our DFT code (6 atoms): 5 s on 16 vCPUs (Intel Xeon).", "HSE06 band edges of a bulk crystal in our DFT code (6 atoms): 8 s on 16 vCPUs (AMD EPYC).", "r²SCAN+rVV10 potentials and edges of a bulk crystal in our DFT code (3 atoms): 14 s on 16 vCPUs (AMD EPYC).", "HSE06 band edges of a bulk crystal in our DFT code (3 atoms): 74 s on 16 vCPUs (AMD EPYC).", "r²SCAN+rVV10 relaxation of a slab in our DFT code, 4 runs (90 to 144 atoms): 1,988 to 20,371 s each on 16 vCPUs (Intel Xeon).", "r²SCAN+rVV10 single point of a slab in our DFT code, 2 runs (90 to 144 atoms): 495 to 5,450 s each on 16 vCPUs (AMD EPYC, Intel Xeon).", "r²SCAN+rVV10 relaxation of a slab in our DFT code (54 atoms): 44 s on 16 vCPUs (Intel Xeon).", "r²SCAN+rVV10 single point of a slab in our DFT code (54 atoms): 34 s on 16 vCPUs (Intel Xeon)."]}